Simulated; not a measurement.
{"what": "One Ar atom of 25 eV hits Si(100)-(2×1), with one Cl on each dimer atom, after 6.8 exchanges per nm² of Cl for F, along the normal, as an ion from a plasma would", "aimed_at": "point 1 of an evenly scattered sequence", "series": "Other records change one of the energy, the projectile, the angle, the aim and the surface.", "method": "Born–Oppenheimer dynamics on r²SCAN forces from plane-wave PAW DFT in VASP, at a cutoff of 400 eV, with the PAW files Si_GW, H_GW, F_GW_new and Ar_GW, the Γ point, Gaussian smearing of 0.08 eV and no dipole correction. Our script moved the atoms by velocity Verlet, with a varying time step. The slab was relaxed in r²SCAN, to forces of 0.03 eV/Å, and starts at rest, with no thermal or zero-point motion. The Ar arrives as a neutral atom with 25 eV far from the surface, and stands for an ion that has been neutralised on its way in. The atoms at the slab's back are on weak springs, with friction and a mass of at least 16 daltons, so that they take up the shock as a deep solid would. Atoms over 6.1 Å to the side of the first contact have a weaker friction, which takes up what would have spread sideways, unless the projectile has touched them or they're off their sites. Spin-polarised states are tried as atoms come loose. They're also tried every 70 steps while a bond is broken. If a trial's state is lower, and the atom or group that gains the moment is loose, that gets the difference back as motion, having been pulled back by too high a state. Otherwise the difference is lost. Whatever comes clear of the slab is taken out of the cell, and its energy is corrected for the rest of its way by calculating it and the slab apart. The run ends 60 fs after the last atom had 1 eV or was on its way out, or at a limit of time or steps. It goes on for up to 510 fs after the hardest collision while a halogen, or a projectile heavier than He, is driven in and most of the energy is potential, since it may then rebound. If a bond has changed, an atom other than H is over 2 Å from its place, or the slab has gained or lost an atom, it's then relaxed with its back held, which is a sudden quench.", "surface": "The slab was cut from the bulk crystal, with 7 atomic layers and an H-capped back. The lowest 2 layers and their H are held. The modified layer is the lowest of 10,885 structures that a search on learned potentials tried, of which r²SCAN+rVV10 in our DFT code relaxed and ranked the best. It needn't be the form that a plasma leaves. For this impact it was repeated sideways, to 2 times the area and thickened by 2.7 Å of its crystal. The cell is Si₁₄₄F₁₆H₃₂, over 236 Å², and 13.1 Å thick. Here only 64 atoms count as its back, and the rest are free. Before the impact, as judged by distance, 16 of the cell's 16 F atoms are already bonded to the host (as 16 SiF).", "known_errors": "This is one trajectory, and no yield or mean. The first collision changes smoothly with the aim and the energy, but what leaves and what damage stays can change wholly with a shift of a few tenths of an Å, as a real surface's vibrations would bring. The surface is undamaged, where one under a plasma is soon disordered. The electrons stay in their ground state, so an ion's neutralisation energy and any heating of the electrons are left out. Along the part of its path that lies no more than 1 Å outside the slab, Lindhard and Scharff's formula puts the projectile's loss to them at 2.1 eV (8% of its energy), which is only a rough guide for so slow an atom. The usual cells' sizes and frictions were tested with the learned potential NEP89 and a ZBL repulsion, on 780 impacts of Ar at 25 to 75 eV on 13 surfaces, against cells of about 800 to 1,500 atoms, which for the amorphous ones were wider but no deeper. The projectile's fate was the same in 97%, and the energy that it kept differed by a mean 0.4% of the impact's. Where either cell lost an atom off its top, both lost as many in about 70%. The counts of broken bonds differed by 28% of their mean. This sort of impact hasn't been checked against measurements.", "depths": "Depths count down from the host's top, which is the highest atom of its own elements in the slab at rest, outside any loose molecule, and are negative above that. Bonds are judged by distance.", "first_atoms_near_the_line_of_flight_in_r²SCAN": [{"atom": "Si", "depth_Å": 2.45, "off_the_line_by_Å": 1.31, "bonded_to": "4 Si", "its_shortest_bond_Å": 2.36}, {"atom": "Si", "depth_Å": 3.84, "off_the_line_by_Å": 0.63, "bonded_to": "4 Si", "its_shortest_bond_Å": 2.37}, {"atom": "Si", "depth_Å": 5.27, "off_the_line_by_Å": 1.89, "bonded_to": "4 Si", "its_shortest_bond_Å": 2.34}, {"atom": "Si", "depth_Å": 8.0, "off_the_line_by_Å": 1.3, "bonded_to": "4 Si", "its_shortest_bond_Å": 2.34}], "outcome_in_r²SCAN": "The Ar is still trapped at the end, and once relaxed lies 2.7 Å beneath the host's top, 2.87 Å from the nearest Si. Nothing leaves within 565 fs. Once relaxed, atoms of the slab that have moved by over 1 Å: 3 Si (the deepest began 3.8 Å beneath the host's top). The furthest move is 2.12 Å. Bonds between its remaining atoms that are broken: 2 Si–Si. New ones: 2 Si–Si (2.75 Å).", "the_trajectory_in_r²SCAN": {"fs": 565, "steps": 221, "the_projectile's_greatest_depth_Å": 3.94, "its_closest_approaches_Å": {"F": 2.18, "Si": 1.79}, "greatest_kinetic_energy_of_one_of_the_slab's_atoms_eV": {"Si": {"in_the_trajectory": 3.66, "from_a_head-on_collision_of_two_free_atoms": 24.24}, "F": {"in_the_trajectory": 0.49, "from_a_head-on_collision_of_two_free_atoms": 21.84}}, "where_the_energy_is_at_the_end_eV": {"the_motion_of_all_that_left": 0.0, "the_motion_of_all_that_stayed": 4.23, "potential_energy": 11.6, "taken_up_by_friction": 9.23, "lost_by_the_total's_error": -0.07}, "some_steps": {"columns": ["fs", "the projectile's depth, Å", "its kinetic energy, eV", "its nearest atom, Å", "the slab's kinetic energy, eV", "the potential energy, eV"], "rows": [[1.2, -3.99, 25.01, "F 3.23", 0.0, -0.01], [7.1, -3.34, 24.93, "F 2.77", 0.0, 0.07], [13.0, -2.69, 24.51, "F 2.40", 0.01, 0.48], [19.0, -2.04, 23.68, "F 2.19", 0.1, 1.23], [25.0, -1.4, 23.28, "F 2.23", 0.41, 1.33], [31.2, -0.75, 23.21, "F 2.50", 0.75, 1.06], [37.3, -0.11, 22.09, "Si 2.68", 0.82, 2.11], [43.5, 0.51, 19.33, "Si 2.29", 0.84, 4.84], [54.5, 1.46, 12.22, "Si 1.79", 2.53, 10.25], [72.4, 2.38, 4.26, "Si 1.82", 6.61, 14.12], [223.1, 3.88, 0.41, "Si 2.40", 5.7, 16.14], [373.1, 2.4, 0.16, "Si 2.62", 6.41, 12.69], [541.1, 3.21, 0.09, "Si 2.59", 3.67, 12.42]]}}, "the_hardest_collision": {"about": "The step with the greatest force on the projectile, before anything had left. Its potential energy counts from the slab at rest and the projectile far away, and is a single point in each method on r²SCAN's structures. ", "fs": 54.5, "depth_Å": 1.46, "nearest_atom": "Si", "distance_Å": 1.79, "r²SCAN_force_eV_per_Å": 16.1, "the_projectile's_kinetic_energy_eV": 12.22, "potential_energy_eV": {"r²SCAN": 10.25, "r²SCAN+rVV10": 10.04, "PBEsol": 9.3, "RPBE": 10.71}, "the_methods'_spread": "1.41 eV, which is 6% of the impact's energy"}, "afterwards": {"about": "The slab was relaxed in r²SCAN to forces of 0.06 eV/Å, which can leave a few tenths of an eV of strain. The lasting energy is that of this slab over the untouched slab's and the free projectile's. The other methods' are single points on r²SCAN's structures. One k-point couples the damage to its periodic images, so each method's value includes +0.55 eV, by which a shifted 2×2 mesh changes r²SCAN's on the same structures.", "lasting_energy_eV (negative is downhill)": {"r²SCAN": 7.9, "r²SCAN+rVV10": 7.73, "PBEsol": 6.85, "RPBE": 7.71}, "methods_on_its_sign": "they agree", "starting_places_with_no_like_atom_within_1_Å": "3 Si", "the_projectile's_place": "-0.51 -0.38 -2.69", "the_furthest_moves_of_over_1_Å": ["Si from -0.51 -0.37 -3.84 to -0.49 -0.38 -5.96", "Si from -1.87 -1.72 -2.45 to -2.42 -2.33 -1.81", "Si from 0.85 1.00 -2.45 to 1.43 1.55 -1.83"]}, "starting_structure": {"about": "36 atoms at and beneath the first contact, relaxed in r²SCAN. All places are in Cartesian Å, with x and y from the aim, and z from the host's top. The line of flight crosses x = y = 0 at z = 3.50.", "cell": [[10.872, 10.872, 0.0], [-10.872, 10.872, 0.0], [0.0, 0.0, 27.1]], "r²SCAN_gap_on_these_k-points_eV": 1.15, "atoms": ["F -2.00 1.12 1.52", "F 0.72 3.84 1.51", "F -4.72 -1.60 1.52", "F 3.44 -4.32 1.52", "F 0.96 -1.84 1.51", "F 3.68 0.87 1.51", "F -1.75 -4.56 1.51", "Si 1.35 -2.23 0.00", "Si -2.38 1.50 0.00", "Si 4.07 0.49 0.00", "Si 0.34 4.22 0.00", "Si 3.06 -3.93 0.00", "Si -1.37 -4.94 0.00", "Si -4.09 3.21 0.00", "Si -5.10 -1.22 0.00", "Si -0.57 2.41 -1.19", "Si -3.29 -0.31 -1.19", "Si 2.15 5.13 -1.19", "Si 4.87 -3.03 -1.19", "Si 2.26 -0.42 -1.20", "Si -0.46 -3.14 -1.20", "Si 4.98 2.30 -1.20", "Si 0.85 1.00 -2.45", "Si -1.87 -1.72 -2.45", "Si 3.57 3.71 -2.45", "Si 3.57 -1.73 -2.67", "Si -1.87 3.71 -2.67", "Si 0.85 -4.44 -2.67", "Si -4.59 0.99 -2.67", "Si -0.51 -0.37 -3.84", "Si 2.21 2.35 -3.84", "Si -3.23 -3.08 -3.84", "Si 2.21 -3.09 -3.99", "Si -3.23 2.35 -3.99", "Si 0.83 -1.70 -5.27", "Si -1.84 0.97 -5.27"]}, "run_times": ["r²SCAN relaxation in VASP (192 atoms): 2,376 s on 32 vCPUs (AMD EPYC).", "single points of a free atom or molecule in VASP, in several spin states (r²SCAN) (1 atoms): 32 s on 16 vCPUs (AMD EPYC).", "a leg of a r²SCAN trajectory in VASP, 5 runs (193 atoms): 3,144 to 7,343 s each on 32 vCPUs (AMD EPYC).", "single points in VASP (r²SCAN, r²SCAN+rVV10, PBEsol, RPBE), 3 runs (192 to 193 atoms): 485 to 1,030 s each on 32 vCPUs (AMD EPYC, Intel Xeon).", "single points of a free atom or molecule in VASP, in several spin states (r²SCAN, r²SCAN+rVV10, PBEsol, RPBE) (1 atoms): 54 s on 16 vCPUs (AMD EPYC).", "r²SCAN relaxation in VASP, after an impact (193 atoms): 4,418 s on 32 vCPUs (AMD EPYC).", "single point in VASP (r²SCAN), 2 runs (192 to 193 atoms): 631 to 1,438 s each on 32 vCPUs (Intel Xeon).", "r²SCAN single point in VASP, with Bader's charges by critic2 (192 atoms): 471 s on 32 vCPUs (AMD EPYC)."]}